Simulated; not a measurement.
{"subject": "a clean grain boundary", "material": "MoSi2 (C11b)", "boundary": "(301)[010] symmetric tilt boundary", "method": "Plane-wave PAW DFT in our DFT code, at 0 K, without vibrations or spin–orbit coupling. The cell is a periodic bicrystal of 66 atoms, with two equivalent boundaries about 12 Å apart. r²SCAN relaxed its atoms (to 0.01 eV/Å, from a shaken start in place of the program's test for saddles) and its third vector, with the other two held at r²SCAN's bulk lattice. The boundary's energy is the bicrystal's excess over the perfect crystal, on the same k-points in the plane. The work of separation is the energy to part one boundary into two faces in 2 times its repeat, so it has no plastic work and no larger reconstruction. The faces are as the cut leaves them, and may keep part of the boundary. They may also be rough, or rebuild within that repeat as they relax. r²SCAN relaxed the faces on a coarser mesh, and their energy is on one as fine as the bicrystal's. The values in PBEsol and RPBE are single points on r²SCAN's structures, scaled evenly to each method's own bulk volume. The bicrystal's mesh has 88 k-points, a Gaussian smearing of 0.15 eV is extrapolated to none, and the smooth cutoff's middle is 450 eV in r²SCAN, 450 eV in PBEsol and 450 eV in RPBE. The search for lower electronic states was on for these energies.", "search": "Potentials only proposed the structures. 1,621 trials, many with annealing, varied the grains' slide and the boundary's number of atoms, in repeats of up to 2 coincidence cells, at the crystal's own composition. Most ran on the learned potential NEP89, and the learned potential PET-MAD ranked the best. The first two searches, which were independent, ended on the same energy. r²SCAN relaxed 5 candidates, and this is the lowest that ended soundly, or the simplest within 0.003 J/m² plus 0.7% of it. The cut is the weakest that the potential found in 655 trials, in the boundary's own repeat and a larger one. It tried flat and wavy cuts, and others from annealing which side each atom goes to, on a fitted count of broken bonds.", "lab_check": "Our energies of conducting compounds' boundaries have no lab check, as we found no usable measurement.", "our_tests": "These are of samples from all our crystals. Of 62 boundaries searched again, about three times as long and from other seeds, 4 fell by 3 to 5% in energy and no other by over 1%. In 30, grains 1.7 times as thick changed the energy by 1.3% on average (at most 6.5%), and the excess volume by 0.03 Å (10% of its mean). Relaxing 13 again, with no symmetry and the program's own tolerances and test for saddles, left 12 within 0.5%, while one grain of the other transformed. On six, VASP's r²SCAN was within 3% of our DFT code's in the work of separation, and in the energy within 4%, or 0.003 J/m² for a twin of 0.02.", "doubts": ["Its work of separation is an upper bound, as a larger repeat or a further search may find a weaker cut."], "geometry": {"relation": "The upper grain is the lower one turned by 180° about the boundary's normal.", "disorientation_deg": 16, "lower_grain's_directions": {"x": "[010]", "y": "[-103]"}, "r²SCAN_lattice_constants_A": [3.202, 3.202, 7.818], "in_series": ["symmetric tilt about [010], at 164° (the tilt angle, which is 0° on (001))", "twins by 180° about the boundary's normal"]}, "boundary_energy_J_m2": {"r²SCAN": 1.783, "PBEsol": 1.855, "RPBE": 1.63}, "work_of_separation_J_m2": {"r²SCAN": 3.64, "PBEsol": 3.91, "RPBE": 3.09}, "agreement": "The methods agree on the sign of the boundary's energy, and span 13% of r²SCAN's value. The methods agree on the sign of the work of separation, and span 23% of r²SCAN's value.", "r²SCAN_plain_faces": {"about": "r²SCAN relaxed the perfect crystal's slab, 14 Å thick or more and in its smallest repeat, at the flat cut on this plane that the potential found weakest. Where the grains' planes differ, it's the mean of their two slabs. The work to those faces is the work of that cleaving less the boundary's energy.", "work_of_cleaving_the_perfect_crystal_J_m2": 5.37, "work_of_separation_to_those_faces_J_m2": 3.59}, "r²SCAN_form": {"about": "A bond joins unlike atoms within 3.28 Å, so any between like atoms go uncounted. An atom is disturbed if its nearest shells, of twelve or more atoms, lie, as a root mean square, over a tenth of the shortest bond from their places in either grain. A hole's radius is the distance from its middle to the nearest nucleus. Counts are for one boundary.", "excess_volume_A3_per_A2": 0.34, "repeat_in_coincidence_cells": 1, "repeat's_area_A2": 37.9, "the_boundary's_plane_is": "no mirror or glide plane", "disturbed_atoms_per_nm2": 50.1, "net_bonds_missing_per_nm2": 13.2, "bonds_cut_in_separation_per_nm2": 27.7, "shortest_distances_A": {"bicrystal": {"Mo–Mo": 3.03, "Mo–Si": 2.4, "Si–Si": 2.23}, "bulk": {"Mo–Mo": 3.2, "Mo–Si": 2.6, "Si–Si": 2.58}}, "roomiest_hole's_radius_A": {"bicrystal": 2.11, "bulk": 1.73}}, "r²SCAN_sites": {"about": "The 12 most disturbed of the boundary's unlike sites, and then the bulk's.", "columns": ["element", "height_over_the_boundary_A", "in_each_repeat", "bonds", "shortest_bond_A", "mean_bond_A", "voronoi_volume_A3"], "rows": [["Si", 0.76, 1, 3, 2.4, 2.47, 14.7], ["Si", 0.58, 1, 5, 2.51, 2.64, 14.7], ["Si", -1.14, 1, 4, 2.44, 2.59, 14.8], ["Si", -1.94, 1, 5, 2.44, 2.68, 14.2], ["Si", -1.58, 1, 4, 2.56, 2.59, 14.3], ["Mo", -1.31, 1, 9, 2.51, 2.58, 13.7], ["Si", -0.29, 1, 4, 2.57, 2.68, 13.6], ["Mo", 1.05, 1, 10, 2.58, 2.68, 14.6], ["Mo", 2.53, 1, 9, 2.4, 2.52, 12.7], ["Mo", 0.01, 1, 8, 2.57, 2.67, 15.7], ["Mo", -2.44, 1, 8, 2.44, 2.52, 13.5], ["Si", 2.77, 1, 5, 2.53, 2.63, 13.7], ["Mo", "bulk", null, 10, 2.6, 2.61, 13.3], ["Si", "bulk", null, 5, 2.6, 2.61, 13.4]]}, "r²SCAN_other_forms": [{"repeat_in_coincidence_cells": 1, "boundary_energy_J_m2": 1.973, "excess_volume_A3_per_A2": 0.22}, {"repeat_in_coincidence_cells": 2, "boundary_energy_J_m2": 1.992, "excess_volume_A3_per_A2": 0.14}], "r²SCAN_structure": {"about": "The relaxed bicrystal, in Cartesian Å. One boundary lies at z = 11.97, and the other at about 0.", "cell": [[3.202, 0.0, 0.0], [-1.601, 11.836, 0.0], [0.0, 0.0, 23.935]], "atoms": ["Mo 1.60 5.95 0.01", "Si 0.00 11.52 0.58", "Si 1.60 9.56 0.76", "Mo 0.00 1.88 1.05", "Si 0.00 4.51 1.45", "Si 0.00 7.15 1.77", "Mo 0.00 9.70 2.53", "Si 1.60 0.42 2.77", "Si 1.60 2.97 2.83", "Mo 1.60 5.58 3.24", "Si 1.60 8.14 3.67", "Si 1.60 10.77 4.13", "Mo 0.00 1.52 4.38", "Si 0.00 4.10 4.65", "Si 0.00 6.64 5.03", "Mo 0.00 9.24 5.53", "Si 1.60 0.02 5.84", "Si 1.60 2.57 6.12", "Mo 1.60 5.16 6.45", "Si 1.60 7.75 6.85", "Si 1.60 10.30 7.24", "Mo 0.00 1.07 7.55", "Si 0.00 3.66 7.83", "Si 0.00 6.25 8.22", "Mo 0.00 8.80 8.72", "Si 0.00 11.42 9.00", "Si 1.60 2.16 9.33", "Mo 1.60 4.75 9.53", "Si 1.60 7.14 10.03", "Si 1.60 9.96 10.39", "Mo 0.00 0.67 10.65", "Si 0.00 3.46 10.83", "Si 0.00 8.44 11.68", "Mo 0.00 5.89 11.98", "Si 1.60 0.31 12.55", "Si 0.00 2.27 12.72", "Mo 1.60 9.96 13.02", "Si 1.60 7.32 13.42", "Si 1.60 4.69 13.73", "Mo 1.60 2.14 14.50", "Si 0.00 11.42 14.74", "Si 0.00 8.87 14.80", "Mo 0.00 6.26 15.21", "Si 0.00 3.70 15.64", "Si 0.00 1.07 16.10", "Mo 1.60 10.31 16.35", "Si 1.60 7.74 16.62", "Si 1.60 5.20 17.00", "Mo 1.60 2.60 17.49", "Si 0.00 11.82 17.81", "Si 0.00 9.26 18.09", "Mo 0.00 6.67 18.42", "Si 0.00 4.09 18.81", "Si 0.00 1.53 19.21", "Mo 1.60 10.77 19.52", "Si 1.60 8.18 19.80", "Si 1.60 5.59 20.18", "Mo 1.60 3.03 20.68", "Si 1.60 0.42 20.97", "Si 0.00 9.68 21.30", "Mo 0.00 7.08 21.50", "Si 0.00 4.70 22.00", "Si 0.00 1.87 22.36", "Mo 1.60 11.17 22.62", "Si 1.60 8.38 22.80", "Si 1.60 3.39 23.65"]}, "run_times": ["search for the boundary's low forms, on the learned potential NEP89 (in LAMMPS) and the learned potential PET-MAD, 2 runs: 397 to 769 s each on 16 vCPUs (Intel Xeon).", "r²SCAN relaxation of the bulk, in our DFT code (3 atoms): 138 s on 16 vCPUs (AMD EPYC).", "r²SCAN relaxation of one form of the boundary, with single points of it and of the perfect crystal, in our DFT code, 4 runs (66 to 72 atoms): 149 to 228 s each on 16 vCPUs (AMD EPYC).", "r²SCAN relaxation of one form of the boundary, with single points of it and of the perfect crystal, in our DFT code (150 atoms): 259 s on 32 vCPUs (AMD EPYC).", "r²SCAN single points of the bicrystal and the perfect crystal, in our DFT code, 2 runs (66 to 72 atoms): 459 to 645 s each on 16 vCPUs (AMD EPYC).", "search for the weakest cut, on the learned potential PET-MAD, 2 runs (66 to 132 atoms): 52 to 93 s each on 16 vCPUs (Intel Xeon).", "r²SCAN relaxation and single point of the cleaved cell, in our DFT code (66 atoms): 967 s on 16 vCPUs (AMD EPYC).", "search for the weakest cut, by annealing on broken bonds and then on the learned potential PET-MAD, 2 runs (66 to 132 atoms): 120 to 284 s each on 16 vCPUs (AMD EPYC, Intel Xeon).", "r²SCAN relaxation and single point of the cleaved cell, in our DFT code, 2 runs (42 to 132 atoms): 23 to 67 s each on one H100.", "PBEsol relaxation of the bulk, in our DFT code (3 atoms): 99 s on 16 vCPUs (AMD EPYC).", "PBEsol single points of the bicrystal and the perfect crystal, in our DFT code (66 atoms): 366 s on 16 vCPUs (AMD EPYC).", "PBEsol single point of the cleaved cell, in our DFT code (132 atoms): 25 s on one H100.", "RPBE relaxation of the bulk, in our DFT code (3 atoms): 151 s on 16 vCPUs (AMD EPYC).", "RPBE single points of the bicrystal and the perfect crystal, in our DFT code (66 atoms): 242 s on 16 vCPUs (AMD EPYC).", "RPBE single point of the cleaved cell, in our DFT code (132 atoms): 25 s on one H100.", "r²SCAN single points of the bicrystal and the perfect crystal, in our DFT code (150 atoms): 392 s on 32 vCPUs (AMD EPYC).", "search for the perfect crystal's weakest flat cut, on the learned potential PET-MAD (42 atoms): 15 s on 8 vCPUs (Intel Xeon)."]}